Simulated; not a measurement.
{"series": "Thermal ALD from Ni(iPr-amd)2 and SiH4 and then H2", "what_changes": "the film or its face", "about": "These values are gathered from the members' own records, and the series may have further members that aren't given here. A pair of members is compared in the methods that have both. The methods disagree on it if two put it in opposite orders, each by more than any stated margin, and it's otherwise too close to tell if one is within that margin. Signs are counted likewise. A percentage is null where the mean size is within the margin. Agreement between methods doesn't show that they're right.", "quantities": [{"quantity": "the lowest temperature at which the precursor by itself goes on depositing its metal, or a carbide, nitride, oxide or phosphide of it, in K", "methods_and_checks": ["Our own mean-field simulations of thermal ALD on one face of the film, every 25 °C from 50 to 650 °C, with rate constants from plane-wave DFT: rev-vdW-DF2's structures and vibrations, and each functional's single points. Doses are 10 Pa of the precursor for 2 s and 100 Pa of each co-reactant for 10 s. optB88-vdW is close kin to rev-vdW-DF2, and RPBE has no dispersion, which can give a molecule a false barrier to landing. The model has only the film's own surface and buries free carbon only where a quantity says so, so it can miss the decomposition that ends a real window. It assumes that by-products never return, so that an uphill cycle can run, that a dose of Si or B limits itself, and that just one layer of a compound film can react in a cycle, and mixes freely. It also assumes that H and a co-reactant's own species don't crowd the precursor's, though in DFT's layers they do. Many windows rest on that, so a note gives rev-vdW-DF2's value with shared crowding where it differs. Each cycle has its own list of steps, whose choice can change a carbon-bearing precursor's growth hundreds of times, and decide whether there is any. A full layer can jam, since a step's products need their whole size in it, which can give a false lack of growth. Growth can be very sensitive to those sizes: making one residue 7% smaller cut one cycle's a hundredfold, and giving fragments that differ only in H their own sizes, in place of one, moved some onsets by over 200 K, in several functionals alike. Growth counts as the film's where it's near its composition, the precursor doesn't go on depositing with its residues, and no one foreign solid stays favoured, with over one atom a nm² of its foreign elements on the face, through all the doses (in unlimited growth, the precursor's) of the last cycle, or of most of the last ones where they swing. One usually is after some dose, so a real film may be impure. Growth doesn't count as self-limited where a longer dose of the precursor, or of a co-reactant with Al or Zn, was found to raise the deposit steeply, to several layers. All four functionals put every checked deposition from a halide, a carbonyl or RuO4 too far uphill, by about half of its enthalpy's mean size, so a lack of growth, or etching, may be false even where they agree. This model missed our pass mark against published processes (70% of each outcome right, and temperatures within 50 K, better than guessing their median and 75% in order). So did an earlier version, whose cases guided its changes. It ran at its own doses, on flat faces, and is fitted to no case, but wasn't built blind to any. Growth counted, self-limited or not, at any temperature that the paper tried, unless one foreign solid stayed favoured. The figures are rev-vdW-DF2's. Its new cases are too few for a pass. Of 6 processes that grew the metal, it grew it in 3, but all of those are just old cases with one more dose. In 6 that grew an oxide or a nitride, it grew no metal, but nothing else either. For 7 precursors, its temperatures of decomposition were a mean 219 K from the published ones (42% of the absolute temperature; +162 K with its sign), or 120 K (23%; +40 K) if their carbon can become graphite, against 85 K for guessing their median. Many of the published ones are only upper bounds, and one is disputed. On the old cases, which are no test of the changes, it grew the metal in 19 of the 24 that did (RPBE in 4, and rev-vdW-DF2 in 2 if every adsorbate crowds every other), and wrongly in 3 of the 11 that didn't. It was off by 78 K (16%; +58 K) in 18 lowest reported temperatures of growth, against 47 K for guessing, and by 267 K (50%; +255 K) in 8 of decomposition, or 126 K (24%; +37 K) with graphite, against 86 K. Temperatures outside 50 to 650 °C count as those ends, and without graphite 9 of the 15 precursors didn't decompose below 650 °C. Most of the processes that grew the metal burn the ligands of Ru, Rh or Ir, and none confirms the model's growth from a chloride, or of a silicide or an aluminide. The model also missed our pass mark on published processes for Co, Cu, Ni, Pt, W and four nitrides, with no silicide or aluminide among them. They were listed beforehand, but the model was then changed after runs on closely related cycles, and a few weren't calculated. In rev-vdW-DF2 it grew the metal in 13 of 15 that did (7 if every adsorbate crowds every other, and 4 in RPBE), though two of those were only a Cu precursor's own decomposition. The count stayed at 13 until more of nitrogen's steps were added, which made it 14, but that came after these results had been seen, so the gain is no test. It grew the metal in just 2 of 12 more that had been set aside as poorer tests. It grew a conducting nitride in 2 of 10 that did, and only from 450 °C. Of 28 that gave an oxide, another nitride or nothing, it wrongly grew the conductor in 11 (4 with that crowding), and nothing in 14. With O₂ or O₃ as the only co-reactant, all 12 processes of Co, Cu, Ni and W really gave oxides, but it gave the metal in 7. It was off by a mean 122 K (23% of the absolute temperature; +89 K with its sign) in 11 lowest reported temperatures of growth, most of all on the nitrides, against 79 K for guessing their median. In 11 temperatures of decomposition, many only bounds and none on Cu or Ni, it was off by 264 K (51%; +264 K), or 135 K (26%; +84 K) with graphite, against 66 K. Those figures count as 650 °C the 2 that didn't grow below that, and the 7 that didn't decompose (1 with graphite)."], "members": [{"member": "NiSi(010)", "note": "No temperature can be given in optB88-vdW and RPBE. Any metal from the precursor by itself grows at this compound face's rates, though it would soon cover the face, so such growth may be false. As the precursor lands, a ligand already lets go of much of its hold on the metal, so its binding includes that, and its first barriers aren't those of the whole molecule. Whether a search finds such a form is partly chance, and can make similar precursors' binding differ by over 2 eV. The precursor's carbon has no sink in the model's main runs, so any that stays shuts the face, and limits the growth by assumption. A lack of deposition by the precursor alone, or a window's upper end, is therefore no sign that it's stable. In the other limit, if its carbon can also become graphite with no barrier, which may be too easy, the precursor alone still stops up to 650 °C in rev-vdW-DF2. Other residues, or fragments that don't reach bare C, can still shut the face, so that is no sign of stability either.", "rev-vdW-DF2": 873.0, "r²SCAN+rVV10": 923.0}, {"member": "NiSi(111)", "note": "No temperature can be given in rev-vdW-DF2, r²SCAN+rVV10 and RPBE. Any metal from the precursor by itself grows at this compound face's rates, though it would soon cover the face, so such growth may be false. At 550 to 600 °C in optB88-vdW the deposit rises in step with the precursor's dose, though the precursor alone deposits almost nothing. That run has only the shared steps, and may crowd the precursor's own O, N or Si differently, so either result may be false. As the precursor lands, a ligand already lets go of much of its hold on the metal, so its binding includes that, and its first barriers aren't those of the whole molecule. Whether a search finds such a form is partly chance, and can make similar precursors' binding differ by over 2 eV. The precursor's carbon has no sink in the model's main runs, so any that stays shuts the face, and limits the growth by assumption. A lack of deposition by the precursor alone, or a window's upper end, is therefore no sign that it's stable. Only bare C atoms and chains become graphite, so any other fragments can jam the face, and delay that by over 100 K.", "optB88-vdW": 748.0}, {"member": "NiSi₂(111)", "note": "No temperature can be given in RPBE. With shared crowding, 773 K. Any metal from the precursor by itself grows at this compound face's rates, though it would soon cover the face, so such growth may be false. As the precursor lands, a ligand already lets go of much of its hold on the metal, so its binding includes that, and its first barriers aren't those of the whole molecule. Whether a search finds such a form is partly chance, and can make similar precursors' binding differ by over 2 eV. The precursor's carbon has no sink in the model's main runs, so any that stays shuts the face, and limits the growth by assumption. A lack of deposition by the precursor alone, or a window's upper end, is therefore no sign that it's stable. Only bare C atoms and chains become graphite, so any other fragments can jam the face, and delay that by over 100 K.", "r²SCAN+rVV10": 673.0}, {"member": "δ-Ni₂Si(100)", "note": "No temperature can be given in RPBE. Perhaps lower in optB88-vdW. With shared crowding, 323 K. Any metal from the precursor by itself grows at this compound face's rates, though it would soon cover the face, so such growth may be false. The precursor's carbon has no sink in the model's main runs, so any that stays shuts the face, and limits the growth by assumption. A lack of deposition by the precursor alone, or a window's upper end, is therefore no sign that it's stable. In the other limit, if its carbon can also become graphite with no barrier, which may be too easy, the precursor alone first goes on depositing at 200 °C in rev-vdW-DF2. Only bare C atoms and chains become graphite, so any other fragments can jam the face, and delay that by over 100 K.", "rev-vdW-DF2": 473.0, "r²SCAN+rVV10": 548.0, "optB88-vdW": 323.0}]}, {"quantity": "the lowest temperature at which one dose of the precursor by itself leaves a C atom a nm² in broken ligands, in K", "methods_and_checks": ["Our own mean-field simulations of thermal ALD on one face of the film, every 25 °C from 50 to 650 °C, with rate constants from plane-wave DFT: rev-vdW-DF2's structures and vibrations, and each functional's single points. Doses are 10 Pa of the precursor for 2 s and 100 Pa of each co-reactant for 10 s. optB88-vdW is close kin to rev-vdW-DF2, and RPBE has no dispersion, which can give a molecule a false barrier to landing. The model has only the film's own surface and buries free carbon only where a quantity says so, so it can miss the decomposition that ends a real window. It assumes that by-products never return, so that an uphill cycle can run, that a dose of Si or B limits itself, and that just one layer of a compound film can react in a cycle, and mixes freely. It also assumes that H and a co-reactant's own species don't crowd the precursor's, though in DFT's layers they do. Many windows rest on that, so a note gives rev-vdW-DF2's value with shared crowding where it differs. Each cycle has its own list of steps, whose choice can change a carbon-bearing precursor's growth hundreds of times, and decide whether there is any. A full layer can jam, since a step's products need their whole size in it, which can give a false lack of growth. Growth can be very sensitive to those sizes: making one residue 7% smaller cut one cycle's a hundredfold, and giving fragments that differ only in H their own sizes, in place of one, moved some onsets by over 200 K, in several functionals alike. Growth counts as the film's where it's near its composition, the precursor doesn't go on depositing with its residues, and no one foreign solid stays favoured, with over one atom a nm² of its foreign elements on the face, through all the doses (in unlimited growth, the precursor's) of the last cycle, or of most of the last ones where they swing. One usually is after some dose, so a real film may be impure. Growth doesn't count as self-limited where a longer dose of the precursor, or of a co-reactant with Al or Zn, was found to raise the deposit steeply, to several layers. All four functionals put every checked deposition from a halide, a carbonyl or RuO4 too far uphill, by about half of its enthalpy's mean size, so a lack of growth, or etching, may be false even where they agree. This model missed our pass mark against published processes (70% of each outcome right, and temperatures within 50 K, better than guessing their median and 75% in order). So did an earlier version, whose cases guided its changes. It ran at its own doses, on flat faces, and is fitted to no case, but wasn't built blind to any. Growth counted, self-limited or not, at any temperature that the paper tried, unless one foreign solid stayed favoured. The figures are rev-vdW-DF2's. Its new cases are too few for a pass. Of 6 processes that grew the metal, it grew it in 3, but all of those are just old cases with one more dose. In 6 that grew an oxide or a nitride, it grew no metal, but nothing else either. For 7 precursors, its temperatures of decomposition were a mean 219 K from the published ones (42% of the absolute temperature; +162 K with its sign), or 120 K (23%; +40 K) if their carbon can become graphite, against 85 K for guessing their median. Many of the published ones are only upper bounds, and one is disputed. On the old cases, which are no test of the changes, it grew the metal in 19 of the 24 that did (RPBE in 4, and rev-vdW-DF2 in 2 if every adsorbate crowds every other), and wrongly in 3 of the 11 that didn't. It was off by 78 K (16%; +58 K) in 18 lowest reported temperatures of growth, against 47 K for guessing, and by 267 K (50%; +255 K) in 8 of decomposition, or 126 K (24%; +37 K) with graphite, against 86 K. Temperatures outside 50 to 650 °C count as those ends, and without graphite 9 of the 15 precursors didn't decompose below 650 °C. Most of the processes that grew the metal burn the ligands of Ru, Rh or Ir, and none confirms the model's growth from a chloride, or of a silicide or an aluminide. The model also missed our pass mark on published processes for Co, Cu, Ni, Pt, W and four nitrides, with no silicide or aluminide among them. They were listed beforehand, but the model was then changed after runs on closely related cycles, and a few weren't calculated. In rev-vdW-DF2 it grew the metal in 13 of 15 that did (7 if every adsorbate crowds every other, and 4 in RPBE), though two of those were only a Cu precursor's own decomposition. The count stayed at 13 until more of nitrogen's steps were added, which made it 14, but that came after these results had been seen, so the gain is no test. It grew the metal in just 2 of 12 more that had been set aside as poorer tests. It grew a conducting nitride in 2 of 10 that did, and only from 450 °C. Of 28 that gave an oxide, another nitride or nothing, it wrongly grew the conductor in 11 (4 with that crowding), and nothing in 14. With O₂ or O₃ as the only co-reactant, all 12 processes of Co, Cu, Ni and W really gave oxides, but it gave the metal in 7. It was off by a mean 122 K (23% of the absolute temperature; +89 K with its sign) in 11 lowest reported temperatures of growth, most of all on the nitrides, against 79 K for guessing their median. In 11 temperatures of decomposition, many only bounds and none on Cu or Ni, it was off by 264 K (51%; +264 K), or 135 K (26%; +84 K) with graphite, against 66 K. Those figures count as 650 °C the 2 that didn't grow below that, and the 7 that didn't decompose (1 with graphite)."], "members": [{"member": "NiSi(010)", "note": "Perhaps lower in rev-vdW-DF2, r²SCAN+rVV10, optB88-vdW and RPBE. Any metal from the precursor by itself grows at this compound face's rates, though it would soon cover the face, so such growth may be false. As the precursor lands, a ligand already lets go of much of its hold on the metal, so its binding includes that, and its first barriers aren't those of the whole molecule. Whether a search finds such a form is partly chance, and can make similar precursors' binding differ by over 2 eV. The precursor's carbon has no sink in the model's main runs, so any that stays shuts the face, and limits the growth by assumption. A lack of deposition by the precursor alone, or a window's upper end, is therefore no sign that it's stable. In the other limit, if its carbon can also become graphite with no barrier, which may be too easy, the precursor alone still stops up to 650 °C in rev-vdW-DF2. Other residues, or fragments that don't reach bare C, can still shut the face, so that is no sign of stability either.", "rev-vdW-DF2": 323.0, "r²SCAN+rVV10": 323.0, "optB88-vdW": 323.0, "RPBE": 323.0}, {"member": "NiSi(111)", "note": "None up to 923 K in RPBE. Perhaps lower in rev-vdW-DF2, r²SCAN+rVV10 and optB88-vdW. Any metal from the precursor by itself grows at this compound face's rates, though it would soon cover the face, so such growth may be false. At 550 to 600 °C in optB88-vdW the deposit rises in step with the precursor's dose, though the precursor alone deposits almost nothing. That run has only the shared steps, and may crowd the precursor's own O, N or Si differently, so either result may be false. As the precursor lands, a ligand already lets go of much of its hold on the metal, so its binding includes that, and its first barriers aren't those of the whole molecule. Whether a search finds such a form is partly chance, and can make similar precursors' binding differ by over 2 eV. The precursor's carbon has no sink in the model's main runs, so any that stays shuts the face, and limits the growth by assumption. A lack of deposition by the precursor alone, or a window's upper end, is therefore no sign that it's stable. Only bare C atoms and chains become graphite, so any other fragments can jam the face, and delay that by over 100 K.", "rev-vdW-DF2": 323.0, "r²SCAN+rVV10": 323.0, "optB88-vdW": 323.0}, {"member": "NiSi₂(111)", "note": "None up to 923 K in RPBE. Any metal from the precursor by itself grows at this compound face's rates, though it would soon cover the face, so such growth may be false. As the precursor lands, a ligand already lets go of much of its hold on the metal, so its binding includes that, and its first barriers aren't those of the whole molecule. Whether a search finds such a form is partly chance, and can make similar precursors' binding differ by over 2 eV. The precursor's carbon has no sink in the model's main runs, so any that stays shuts the face, and limits the growth by assumption. A lack of deposition by the precursor alone, or a window's upper end, is therefore no sign that it's stable. Only bare C atoms and chains become graphite, so any other fragments can jam the face, and delay that by over 100 K."}, {"member": "δ-Ni₂Si(100)", "note": "None up to 923 K in RPBE. Perhaps lower in rev-vdW-DF2, r²SCAN+rVV10 and optB88-vdW. Any metal from the precursor by itself grows at this compound face's rates, though it would soon cover the face, so such growth may be false. The precursor's carbon has no sink in the model's main runs, so any that stays shuts the face, and limits the growth by assumption. A lack of deposition by the precursor alone, or a window's upper end, is therefore no sign that it's stable. In the other limit, if its carbon can also become graphite with no barrier, which may be too easy, the precursor alone first goes on depositing at 200 °C in rev-vdW-DF2. Only bare C atoms and chains become graphite, so any other fragments can jam the face, and delay that by over 100 K.", "rev-vdW-DF2": 323.0, "r²SCAN+rVV10": 323.0, "optB88-vdW": 323.0}]}, {"quantity": "the lowest temperature at which the precursor by itself goes on depositing if its carbon can also become graphite with no barrier, in K", "methods_and_checks": ["Our own mean-field simulations of thermal ALD on one face of the film, every 25 °C from 50 to 650 °C, with rate constants from plane-wave DFT: rev-vdW-DF2's structures and vibrations, and each functional's single points. Doses are 10 Pa of the precursor for 2 s and 100 Pa of each co-reactant for 10 s. optB88-vdW is close kin to rev-vdW-DF2, and RPBE has no dispersion, which can give a molecule a false barrier to landing. The model has only the film's own surface and buries free carbon only where a quantity says so, so it can miss the decomposition that ends a real window. It assumes that by-products never return, so that an uphill cycle can run, that a dose of Si or B limits itself, and that just one layer of a compound film can react in a cycle, and mixes freely. It also assumes that H and a co-reactant's own species don't crowd the precursor's, though in DFT's layers they do. Many windows rest on that, so a note gives rev-vdW-DF2's value with shared crowding where it differs. Each cycle has its own list of steps, whose choice can change a carbon-bearing precursor's growth hundreds of times, and decide whether there is any. A full layer can jam, since a step's products need their whole size in it, which can give a false lack of growth. Growth can be very sensitive to those sizes: making one residue 7% smaller cut one cycle's a hundredfold, and giving fragments that differ only in H their own sizes, in place of one, moved some onsets by over 200 K, in several functionals alike. Growth counts as the film's where it's near its composition, the precursor doesn't go on depositing with its residues, and no one foreign solid stays favoured, with over one atom a nm² of its foreign elements on the face, through all the doses (in unlimited growth, the precursor's) of the last cycle, or of most of the last ones where they swing. One usually is after some dose, so a real film may be impure. Growth doesn't count as self-limited where a longer dose of the precursor, or of a co-reactant with Al or Zn, was found to raise the deposit steeply, to several layers. All four functionals put every checked deposition from a halide, a carbonyl or RuO4 too far uphill, by about half of its enthalpy's mean size, so a lack of growth, or etching, may be false even where they agree. This model missed our pass mark against published processes (70% of each outcome right, and temperatures within 50 K, better than guessing their median and 75% in order). So did an earlier version, whose cases guided its changes. It ran at its own doses, on flat faces, and is fitted to no case, but wasn't built blind to any. Growth counted, self-limited or not, at any temperature that the paper tried, unless one foreign solid stayed favoured. The figures are rev-vdW-DF2's. Its new cases are too few for a pass. Of 6 processes that grew the metal, it grew it in 3, but all of those are just old cases with one more dose. In 6 that grew an oxide or a nitride, it grew no metal, but nothing else either. For 7 precursors, its temperatures of decomposition were a mean 219 K from the published ones (42% of the absolute temperature; +162 K with its sign), or 120 K (23%; +40 K) if their carbon can become graphite, against 85 K for guessing their median. Many of the published ones are only upper bounds, and one is disputed. On the old cases, which are no test of the changes, it grew the metal in 19 of the 24 that did (RPBE in 4, and rev-vdW-DF2 in 2 if every adsorbate crowds every other), and wrongly in 3 of the 11 that didn't. It was off by 78 K (16%; +58 K) in 18 lowest reported temperatures of growth, against 47 K for guessing, and by 267 K (50%; +255 K) in 8 of decomposition, or 126 K (24%; +37 K) with graphite, against 86 K. Temperatures outside 50 to 650 °C count as those ends, and without graphite 9 of the 15 precursors didn't decompose below 650 °C. Most of the processes that grew the metal burn the ligands of Ru, Rh or Ir, and none confirms the model's growth from a chloride, or of a silicide or an aluminide. The model also missed our pass mark on published processes for Co, Cu, Ni, Pt, W and four nitrides, with no silicide or aluminide among them. They were listed beforehand, but the model was then changed after runs on closely related cycles, and a few weren't calculated. In rev-vdW-DF2 it grew the metal in 13 of 15 that did (7 if every adsorbate crowds every other, and 4 in RPBE), though two of those were only a Cu precursor's own decomposition. The count stayed at 13 until more of nitrogen's steps were added, which made it 14, but that came after these results had been seen, so the gain is no test. It grew the metal in just 2 of 12 more that had been set aside as poorer tests. It grew a conducting nitride in 2 of 10 that did, and only from 450 °C. Of 28 that gave an oxide, another nitride or nothing, it wrongly grew the conductor in 11 (4 with that crowding), and nothing in 14. With O₂ or O₃ as the only co-reactant, all 12 processes of Co, Cu, Ni and W really gave oxides, but it gave the metal in 7. It was off by a mean 122 K (23% of the absolute temperature; +89 K with its sign) in 11 lowest reported temperatures of growth, most of all on the nitrides, against 79 K for guessing their median. In 11 temperatures of decomposition, many only bounds and none on Cu or Ni, it was off by 264 K (51%; +264 K), or 135 K (26%; +84 K) with graphite, against 66 K. Those figures count as 650 °C the 2 that didn't grow below that, and the 7 that didn't decompose (1 with graphite)."], "members": [{"member": "NiSi(010)", "note": "No temperature can be given in rev-vdW-DF2, r²SCAN+rVV10, optB88-vdW and RPBE. Any metal from the precursor by itself grows at this compound face's rates, though it would soon cover the face, so such growth may be false. As the precursor lands, a ligand already lets go of much of its hold on the metal, so its binding includes that, and its first barriers aren't those of the whole molecule. Whether a search finds such a form is partly chance, and can make similar precursors' binding differ by over 2 eV. The precursor's carbon has no sink in the model's main runs, so any that stays shuts the face, and limits the growth by assumption. A lack of deposition by the precursor alone, or a window's upper end, is therefore no sign that it's stable. In the other limit, if its carbon can also become graphite with no barrier, which may be too easy, the precursor alone still stops up to 650 °C in rev-vdW-DF2. Other residues, or fragments that don't reach bare C, can still shut the face, so that is no sign of stability either."}, {"member": "NiSi(111)", "note": "No temperature can be given in RPBE. Any metal from the precursor by itself grows at this compound face's rates, though it would soon cover the face, so such growth may be false. At 550 to 600 °C in optB88-vdW the deposit rises in step with the precursor's dose, though the precursor alone deposits almost nothing. That run has only the shared steps, and may crowd the precursor's own O, N or Si differently, so either result may be false. As the precursor lands, a ligand already lets go of much of its hold on the metal, so its binding includes that, and its first barriers aren't those of the whole molecule. Whether a search finds such a form is partly chance, and can make similar precursors' binding differ by over 2 eV. The precursor's carbon has no sink in the model's main runs, so any that stays shuts the face, and limits the growth by assumption. A lack of deposition by the precursor alone, or a window's upper end, is therefore no sign that it's stable. Only bare C atoms and chains become graphite, so any other fragments can jam the face, and delay that by over 100 K.", "r²SCAN+rVV10": 698.0, "optB88-vdW": 673.0}, {"member": "NiSi₂(111)", "note": "No temperature can be given in RPBE. With shared crowding, none. Any metal from the precursor by itself grows at this compound face's rates, though it would soon cover the face, so such growth may be false. As the precursor lands, a ligand already lets go of much of its hold on the metal, so its binding includes that, and its first barriers aren't those of the whole molecule. Whether a search finds such a form is partly chance, and can make similar precursors' binding differ by over 2 eV. The precursor's carbon has no sink in the model's main runs, so any that stays shuts the face, and limits the growth by assumption. A lack of deposition by the precursor alone, or a window's upper end, is therefore no sign that it's stable. Only bare C atoms and chains become graphite, so any other fragments can jam the face, and delay that by over 100 K.", "r²SCAN+rVV10": 673.0}, {"member": "δ-Ni₂Si(100)", "note": "No temperature can be given in RPBE. Perhaps lower in optB88-vdW. With shared crowding, 323 K. Any metal from the precursor by itself grows at this compound face's rates, though it would soon cover the face, so such growth may be false. The precursor's carbon has no sink in the model's main runs, so any that stays shuts the face, and limits the growth by assumption. A lack of deposition by the precursor alone, or a window's upper end, is therefore no sign that it's stable. In the other limit, if its carbon can also become graphite with no barrier, which may be too easy, the precursor alone first goes on depositing at 200 °C in rev-vdW-DF2. Only bare C atoms and chains become graphite, so any other fragments can jam the face, and delay that by over 100 K.", "rev-vdW-DF2": 473.0, "r²SCAN+rVV10": 548.0, "optB88-vdW": 323.0}]}, {"quantity": "the width of the film's window of self-limited growth up to 400 °C, in K (25 for each temperature in it)", "methods_and_checks": ["Our own mean-field simulations of thermal ALD on one face of the film, every 25 °C from 50 to 650 °C, with rate constants from plane-wave DFT: rev-vdW-DF2's structures and vibrations, and each functional's single points. Doses are 10 Pa of the precursor for 2 s and 100 Pa of each co-reactant for 10 s. optB88-vdW is close kin to rev-vdW-DF2, and RPBE has no dispersion, which can give a molecule a false barrier to landing. The model has only the film's own surface and buries free carbon only where a quantity says so, so it can miss the decomposition that ends a real window. It assumes that by-products never return, so that an uphill cycle can run, that a dose of Si or B limits itself, and that just one layer of a compound film can react in a cycle, and mixes freely. It also assumes that H and a co-reactant's own species don't crowd the precursor's, though in DFT's layers they do. Many windows rest on that, so a note gives rev-vdW-DF2's value with shared crowding where it differs. Each cycle has its own list of steps, whose choice can change a carbon-bearing precursor's growth hundreds of times, and decide whether there is any. A full layer can jam, since a step's products need their whole size in it, which can give a false lack of growth. Growth can be very sensitive to those sizes: making one residue 7% smaller cut one cycle's a hundredfold, and giving fragments that differ only in H their own sizes, in place of one, moved some onsets by over 200 K, in several functionals alike. Growth counts as the film's where it's near its composition, the precursor doesn't go on depositing with its residues, and no one foreign solid stays favoured, with over one atom a nm² of its foreign elements on the face, through all the doses (in unlimited growth, the precursor's) of the last cycle, or of most of the last ones where they swing. One usually is after some dose, so a real film may be impure. Growth doesn't count as self-limited where a longer dose of the precursor, or of a co-reactant with Al or Zn, was found to raise the deposit steeply, to several layers. All four functionals put every checked deposition from a halide, a carbonyl or RuO4 too far uphill, by about half of its enthalpy's mean size, so a lack of growth, or etching, may be false even where they agree. This model missed our pass mark against published processes (70% of each outcome right, and temperatures within 50 K, better than guessing their median and 75% in order). So did an earlier version, whose cases guided its changes. It ran at its own doses, on flat faces, and is fitted to no case, but wasn't built blind to any. Growth counted, self-limited or not, at any temperature that the paper tried, unless one foreign solid stayed favoured. The figures are rev-vdW-DF2's. Its new cases are too few for a pass. Of 6 processes that grew the metal, it grew it in 3, but all of those are just old cases with one more dose. In 6 that grew an oxide or a nitride, it grew no metal, but nothing else either. For 7 precursors, its temperatures of decomposition were a mean 219 K from the published ones (42% of the absolute temperature; +162 K with its sign), or 120 K (23%; +40 K) if their carbon can become graphite, against 85 K for guessing their median. Many of the published ones are only upper bounds, and one is disputed. On the old cases, which are no test of the changes, it grew the metal in 19 of the 24 that did (RPBE in 4, and rev-vdW-DF2 in 2 if every adsorbate crowds every other), and wrongly in 3 of the 11 that didn't. It was off by 78 K (16%; +58 K) in 18 lowest reported temperatures of growth, against 47 K for guessing, and by 267 K (50%; +255 K) in 8 of decomposition, or 126 K (24%; +37 K) with graphite, against 86 K. Temperatures outside 50 to 650 °C count as those ends, and without graphite 9 of the 15 precursors didn't decompose below 650 °C. Most of the processes that grew the metal burn the ligands of Ru, Rh or Ir, and none confirms the model's growth from a chloride, or of a silicide or an aluminide. The model also missed our pass mark on published processes for Co, Cu, Ni, Pt, W and four nitrides, with no silicide or aluminide among them. They were listed beforehand, but the model was then changed after runs on closely related cycles, and a few weren't calculated. In rev-vdW-DF2 it grew the metal in 13 of 15 that did (7 if every adsorbate crowds every other, and 4 in RPBE), though two of those were only a Cu precursor's own decomposition. The count stayed at 13 until more of nitrogen's steps were added, which made it 14, but that came after these results had been seen, so the gain is no test. It grew the metal in just 2 of 12 more that had been set aside as poorer tests. It grew a conducting nitride in 2 of 10 that did, and only from 450 °C. Of 28 that gave an oxide, another nitride or nothing, it wrongly grew the conductor in 11 (4 with that crowding), and nothing in 14. With O₂ or O₃ as the only co-reactant, all 12 processes of Co, Cu, Ni and W really gave oxides, but it gave the metal in 7. It was off by a mean 122 K (23% of the absolute temperature; +89 K with its sign) in 11 lowest reported temperatures of growth, most of all on the nitrides, against 79 K for guessing their median. In 11 temperatures of decomposition, many only bounds and none on Cu or Ni, it was off by 264 K (51%; +264 K), or 135 K (26%; +84 K) with graphite, against 66 K. Those figures count as 650 °C the 2 that didn't grow below that, and the 7 that didn't decompose (1 with graphite)."], "members": [{"member": "NiSi(010)", "note": "Any metal from the precursor by itself grows at this compound face's rates, though it would soon cover the face, so such growth may be false. As the precursor lands, a ligand already lets go of much of its hold on the metal, so its binding includes that, and its first barriers aren't those of the whole molecule. Whether a search finds such a form is partly chance, and can make similar precursors' binding differ by over 2 eV. The precursor's carbon has no sink in the model's main runs, so any that stays shuts the face, and limits the growth by assumption. A lack of deposition by the precursor alone, or a window's upper end, is therefore no sign that it's stable. In the other limit, if its carbon can also become graphite with no barrier, which may be too easy, the precursor alone still stops up to 650 °C in rev-vdW-DF2. Other residues, or fragments that don't reach bare C, can still shut the face, so that is no sign of stability either.", "rev-vdW-DF2": 0.0, "optB88-vdW": 0.0, "RPBE": 0.0}, {"member": "NiSi(111)", "note": "Any metal from the precursor by itself grows at this compound face's rates, though it would soon cover the face, so such growth may be false. At 550 to 600 °C in optB88-vdW the deposit rises in step with the precursor's dose, though the precursor alone deposits almost nothing. That run has only the shared steps, and may crowd the precursor's own O, N or Si differently, so either result may be false. As the precursor lands, a ligand already lets go of much of its hold on the metal, so its binding includes that, and its first barriers aren't those of the whole molecule. Whether a search finds such a form is partly chance, and can make similar precursors' binding differ by over 2 eV. The precursor's carbon has no sink in the model's main runs, so any that stays shuts the face, and limits the growth by assumption. A lack of deposition by the precursor alone, or a window's upper end, is therefore no sign that it's stable. Only bare C atoms and chains become graphite, so any other fragments can jam the face, and delay that by over 100 K.", "rev-vdW-DF2": 0.0, "optB88-vdW": 0.0, "RPBE": 0.0}, {"member": "NiSi₂(111)", "note": "Any metal from the precursor by itself grows at this compound face's rates, though it would soon cover the face, so such growth may be false. As the precursor lands, a ligand already lets go of much of its hold on the metal, so its binding includes that, and its first barriers aren't those of the whole molecule. Whether a search finds such a form is partly chance, and can make similar precursors' binding differ by over 2 eV. The precursor's carbon has no sink in the model's main runs, so any that stays shuts the face, and limits the growth by assumption. A lack of deposition by the precursor alone, or a window's upper end, is therefore no sign that it's stable. Only bare C atoms and chains become graphite, so any other fragments can jam the face, and delay that by over 100 K.", "rev-vdW-DF2": 0.0, "optB88-vdW": 0.0, "RPBE": 0.0}, {"member": "δ-Ni₂Si(100)", "note": "Any metal from the precursor by itself grows at this compound face's rates, though it would soon cover the face, so such growth may be false. The precursor's carbon has no sink in the model's main runs, so any that stays shuts the face, and limits the growth by assumption. A lack of deposition by the precursor alone, or a window's upper end, is therefore no sign that it's stable. In the other limit, if its carbon can also become graphite with no barrier, which may be too easy, the precursor alone first goes on depositing at 200 °C in rev-vdW-DF2. Only bare C atoms and chains become graphite, so any other fragments can jam the face, and delay that by over 100 K. In rev-vdW-DF2 at 75 to 275 °C a dose converts or removes nearly all of the main solid in the one layer within reach, so with a deeper reach it might go on. Near or below the simulated amounts of Si*, DFT's layers rebuild the face or react, so their saturation is unsure, and a real face may go on reacting.", "rev-vdW-DF2": 0.0, "optB88-vdW": 0.0, "RPBE": 0.0}]}]}